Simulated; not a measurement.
{"subject": "Segregation of P to the Σ5 (210)[001] symmetric tilt boundary of Cu (fcc)", "series": ["Guests at the Σ5 (210)[001] symmetric tilt boundary of Cu (fcc), in which the guest changes", "P at the grain boundaries of Cu (fcc), in which the boundary changes", "P at the Σ5 (210)[001] symmetric tilt boundary of fcc metals, in which the host changes"], "method": "Plane-wave PAW r²SCAN, at a cutoff of 450 eV, with no spin–orbit coupling, zero-point energy or entropy. The periodic cell has 180 sites and one guest for every 0.86 nm² of the boundary, 8.8 Å from its images. Its size is fixed, and its second boundary, whose atoms are held, is 12.3 Å away. The learned potential PET-MAD proposed forms at the boundary from 47 starts. r²SCAN relaxed 7 of those forms, mostly the likeliest to be lowest. The perfect crystal, in a cell of 108 sites, was searched likewise. The starts had the guest both on sites and in holes, and an atom that it replaces goes to the perfect crystal. A guest beside a vacancy wasn't tried, and a large one may lie lower there. Relaxations ran to 0.015 eV/Å, looser than the program's default, on 4 k-points with a Gaussian smearing of 0.25 eV. Each energy is a single point on 27 k-points, at a smearing of 0.15 eV, with a search for lower electronic states, extrapolated to no smearing. In those the program solves a few k-points and interpolates to the rest, which isn't its default, and the search's trials take a coarser mesh. The other cells' meshes are about as dense. The other methods are such single points on r²SCAN's lowest structures, scaled to their own volume of Cu: PBEsol (360 eV, lengths × 0.9964) and RPBE (360 eV, lengths × 1.0269). Neighbours are an element's atoms up to 1.25 times as far as its nearest. A segregation energy is a form's energy less that of the guest's lowest form in the perfect crystal, so a negative one means that the boundary binds it. Whether the guest would dissolve or precipitate isn't tested.", "known_errors": "In our tests on 14 cases in metals, twice the area moved the lowest segregation energy by 0.04 eV on average (6% of the mean size, and at most 0.20 eV), and the change in the work of separation by 0.05 eV on average (5% of the mean size, and at most 0.39 eV). Harder searches on other potentials found a form over 0.05 eV lower, in the bulk or at the boundary, in none of 40 random cases, and on the faces in 1 of 40.", "lab_check": "This sort missed its lab check, of segregation energies in metals. Differences between guests' enthalpies in one metal were off by 0.43 eV, or 139% of their measured size. The median of three of our higher-energy boundaries stood for a polycrystal. Ours is the lowest site's energy at 0 K, while a measurement is made hot, and averages over many sites.", "clean_boundary": {"method": "r²SCAN", "crystal": "fcc", "sigma": 5, "disorientation_deg": 36.87, "energy_J_m2": 0.999, "excess_volume_A": 0.35, "work_of_separation_J_m2": 2.86, "roomiest_hole_radius_A": 2.02, "roomiest_hole_radius_in_the_bulk_A": 1.79, "repeat_in_coincidence_cells": 1, "found_by": "A search of 1,082 trials on interatomic potentials, ranked by the learned PET-MAD, varied the grains' slide, the boundary's number of atoms and its repeat, at the crystal's composition. r²SCAN relaxed the lowest candidates, and this is the lowest of those that ended soundly, or the simplest that ties with it."}, "in_the_perfect_crystal": [{"form": "in place of Cu", "r²SCAN": {"site_without_the_guest": {"neighbours": "12 Cu at a mean 2.53 Å", "Voronoi_volume_A3": 11.4}, "guest_to_neighbours_A": {"Cu": [2.53, 2.53, 2.53, 2.53, 2.53, 2.53, 2.53, 2.53, 2.53, 2.53, 2.53, 2.53]}, "guest_Voronoi_volume_A3": 11.4, "largest_move_of_the_host_A": 0.03, "guest_Bader_charge_e": -0.57}}], "at_the_boundary": [{"form": "in place of Cu, 1.1 Å from the plane", "such_places_per_nm2": 13.99, "r²SCAN": {"site_without_the_guest": {"neighbours": "10 Cu at a mean 2.49 Å", "Voronoi_volume_A3": 11.8}, "guest_to_neighbours_A": {"Cu": [2.21, 2.33, 2.34, 2.34, 2.35, 2.44, 2.44, 2.58, 2.58]}, "guest_Voronoi_volume_A3": 11.0, "largest_move_of_the_host_A": 0.19, "guest_Bader_charge_e": -0.59, "segregation_energy_eV": -0.9}}, {"form": "interstitial, on the plane", "such_places_per_nm2": 7.0, "r²SCAN": {"nearest_site_of_the_clean_cell_A": 1.98, "guest_to_neighbours_A": {"Cu": [2.21, 2.21, 2.29, 2.29, 2.29, 2.29, 2.34, 2.58, 2.59]}, "guest_Voronoi_volume_A3": 10.0, "largest_move_of_the_host_A": 0.26, "guest_Bader_charge_e": -0.57, "segregation_energy_eV": -0.72}}, {"form": "on a site of Cu, whose atom it has pushed into a hole, 1.1 Å from the plane", "such_places_per_nm2": 13.99, "r²SCAN": {"site_without_the_guest": {"neighbours": "10 Cu at a mean 2.49 Å", "Voronoi_volume_A3": 11.8}, "guest_to_neighbours_A": {"Cu": [2.23, 2.34, 2.37, 2.38, 2.4, 2.44, 2.45, 2.47, 2.78]}, "guest_Voronoi_volume_A3": 11.4, "largest_move_of_the_host_but_for_the_pushed_atom_A": 0.33, "guest_Bader_charge_e": -0.57, "segregation_energy_eV": -0.56}}, {"form": "in place of Cu, 1.7 Å from the plane", "such_places_per_nm2": 13.99, "r²SCAN": {"site_without_the_guest": {"neighbours": "11 Cu at a mean 2.55 Å", "Voronoi_volume_A3": 12.5}, "guest_to_neighbours_A": {"Cu": [2.39, 2.39, 2.39, 2.46, 2.46, 2.51, 2.6, 2.61, 2.64, 2.65, 2.74]}, "guest_Voronoi_volume_A3": 12.0, "largest_move_of_the_host_A": 0.14, "guest_Bader_charge_e": -0.53, "segregation_energy_eV": -0.16}}, {"form": "near a site of Cu, whose atom it has pushed into a hole, 2.3 Å from the plane", "such_places_per_nm2": 13.99, "r²SCAN": {"site_without_the_guest": {"neighbours": "11 Cu at a mean 2.55 Å", "Voronoi_volume_A3": 12.5}, "guest_off_that_site_A": 0.69, "guest_to_neighbours_A": {"Cu": [2.17, 2.23, 2.32, 2.32, 2.42, 2.42, 2.46, 2.46, 2.69]}, "guest_Voronoi_volume_A3": 10.7, "largest_move_of_the_host_but_for_the_pushed_atom_A": 0.49, "guest_Bader_charge_e": -0.5, "segregation_energy_eV": -0.1}}, {"form": "in place of Cu, 3.4 Å from the plane (the tightest site)", "such_places_per_nm2": 13.99, "r²SCAN": {"site_without_the_guest": {"neighbours": "12 Cu at a mean 2.53 Å", "Voronoi_volume_A3": 11.4}, "guest_to_neighbours_A": {"Cu": [2.33, 2.46, 2.47, 2.47, 2.47, 2.48, 2.48, 2.5, 2.6, 2.61, 2.78, 2.79]}, "guest_Voronoi_volume_A3": 11.4, "largest_move_of_the_host_A": 0.14, "guest_Bader_charge_e": -0.55, "segregation_energy_eV": -0.04}}, {"form": "in place of Cu, on the plane (the roomiest site)", "such_places_per_nm2": 7.0, "r²SCAN": {"site_without_the_guest": {"neighbours": "12 Cu at a mean 2.63 Å", "Voronoi_volume_A3": 13.3}, "guest_to_neighbours_A": {"Cu": [2.57, 2.57, 2.57, 2.58, 2.61, 2.62, 2.63, 2.63, 2.66, 2.68, 2.73, 2.73]}, "guest_Voronoi_volume_A3": 13.2, "largest_move_of_the_host_A": 0.07, "guest_Bader_charge_e": -0.56, "segregation_energy_eV": -0.03}}], "lowest_form": {"segregation_energy_eV": {"r²SCAN": -0.9, "PBEsol": -0.86, "RPBE": -0.79}, "agreement": "The methods agree on the sign. In r²SCAN, PBEsol and RPBE the boundary binds the guest. They span 0.11 eV, or 12% of the largest."}, "cohesion": {"method": "The cell is parted at the weakest cut that was found for the clean boundary (others may be as weak) by 13 Å of vacuum, with a dipole correction, and relaxed. The change in the work of separation is the guest's energy on the faces less that in its lowest form at the boundary (Rice and Wang's measure), so a positive one strengthens it and a negative one embrittles it. This is ideal brittle parting, with no plasticity, and it matters only as far as the guest gathers there. r²SCAN relaxed 3 of the potential's forms on the faces.", "lab_check": "This sort passed its lab check, of the sign of a guest's effect on cohesion in metals. Most of those measurements are loose, and the size of the change is unchecked.", "with_the_guest_in_its_lowest_form_on_or_just_under_either_face": {"form": "added, 0.6 Å beyond the outermost plane of a face", "r²SCAN": {"guest_to_neighbours_A": {"Cu": [2.35, 2.35, 2.35, 2.37, 2.39, 2.39]}, "largest_move_of_the_host_A": 0.16, "guest_Bader_charge_e": -0.56, "change_in_work_function_eV": 0.18, "segregation_energy_eV": -1.6}, "change_in_work_of_separation_eV_per_guest": {"r²SCAN": -0.7, "PBEsol": -0.57, "RPBE": -0.52}, "at_this_coverage": {"r²SCAN": {"J_m2": -0.13, "percent_of_the_clean_work": -4.6}}, "agreement": "The methods agree on the sign. In r²SCAN, PBEsol and RPBE it lowers the work of separation of the boundary. They span 0.18 eV, or 26% of the largest."}, "with_the_guest_left_where_that_cut_finds_it": {"form": "0.6 Å beyond the outermost plane of a face, with one Cu site left empty on the other face", "r²SCAN": {"site_without_the_guest": {"neighbours": "6 Cu at a mean 2.46 Å"}, "guest_to_neighbours_A": {"Cu": [2.35, 2.35, 2.35, 2.36, 2.4, 2.4]}, "largest_move_of_the_host_A": 0.14, "guest_Bader_charge_e": -0.57, "change_in_work_function_eV": 0.21, "segregation_energy_eV": -1.53}, "change_in_work_of_separation_eV_per_guest": {"r²SCAN": -0.63, "PBEsol": -0.5, "RPBE": -0.48}, "at_this_coverage": {"r²SCAN": {"J_m2": -0.12, "percent_of_the_clean_work": -4.1}}, "agreement": "The methods agree on the sign. In r²SCAN, PBEsol and RPBE it lowers the work of this parting, which isn't the easiest. They span 0.15 eV, or 24% of the largest."}}, "structure": {"about": "The lowest form at the boundary, relaxed in r²SCAN, in Å, from the guest outwards. The boundary is normal to z.", "cell": [[10.727, 0.0, 0.0], [3.576, 7.995, 0.0], [0.0, 0.0, 24.686]], "atoms": "P 0.00 0.00 0.00; Cu 0.00 0.31 2.19; Cu 0.01 -2.29 -0.47; Cu 1.79 -0.68 -1.34; Cu -1.80 -0.69 -1.34; Cu -0.01 0.95 -2.15; Cu 1.71 1.71 -0.34; Cu -1.71 1.71 -0.33; Cu -1.82 -1.36 1.22; Cu 1.83 -1.36 1.22; Cu -0.01 2.83 1.29; Cu 0.00 -1.48 -2.98; Cu -0.01 3.34 -1.35; Cu 3.61 0.18 0.08; Cu 0.01 -2.14 2.92; Cu -3.62 0.17 0.08; Cu 1.80 1.86 2.89; Cu -1.80 1.85 2.90; Cu -1.78 0.14 -3.75; Cu 1.78 0.14 -3.75; Cu -1.79 -3.04 -2.19; Cu 1.79 -3.06 -2.19; Cu -1.77 -0.59 3.75; Cu 1.76 -0.58 3.76; Cu -1.80 -3.84 0.08; Cu 1.81 -3.84 0.07; Cu 3.58 -2.24 -0.47; Cu 1.77 2.53 -2.92; Cu -1.78 2.53 -2.93; Cu -3.59 -2.24 -0.44; Cu 3.57 0.25 2.35; Cu -3.56 0.95 -2.18; Cu -3.58 0.24 2.35; Cu 3.56 0.96 -2.18; Cu -3.58 2.65 1.22; Cu 3.58 2.66 1.21; Cu 0.00 1.03 4.55; Cu -1.75 -3.73 2.35; Cu 1.78 -3.75 2.34; Cu 3.56 -1.46 -2.94; Cu -3.57 -1.46 -2.93; Cu 0.00 1.74 -4.55; Cu -3.55 3.28 -1.34; Cu 3.55 3.29 -1.33; Cu 3.55 -2.15 2.91; Cu -3.57 -2.17 2.89; Cu 0.00 3.42 3.78; Cu 0.00 -3.87 -3.74; Cu 0.00 -0.65 -5.35; Cu 1.79 -2.25 -4.57; Cu -1.79 -2.25 -4.57; Cu 0.00 -1.38 5.38; Cu -5.37 -0.68 -1.37; Cu 5.37 1.77 -0.47; Cu -5.38 -1.35 1.23; Cu -1.78 -2.95 4.62; Cu 1.79 -2.95 4.62; Cu 3.57 1.04 4.62; Cu -3.58 1.03 4.62; Cu 3.57 1.75 -4.56; Cu -3.57 1.75 -4.56; Cu 3.58 3.40 3.79; Cu -3.59 3.40 3.79; Cu 1.78 2.62 5.37; Cu -1.79 2.61 5.37; Cu 5.36 1.83 2.90; Cu -1.78 0.21 6.17; Cu 1.78 0.22 6.18; Cu -3.58 -0.65 -5.34; Cu 3.57 -0.65 -5.34; Cu 3.58 -3.86 -3.75; Cu -3.58 -3.86 -3.75; Cu -1.79 0.96 -6.15; Cu 1.79 0.96 -6.16; Cu 1.78 3.35 -5.34; Cu 5.36 0.15 -3.75; Cu -5.37 -3.04 -2.19; Cu -1.79 3.35 -5.34; Cu -3.57 -1.38 5.37; Cu -5.37 -0.60 3.78; Cu 3.56 -1.38 5.38; Cu -5.38 -3.84 0.09; Cu 5.37 2.53 -2.93; Cu 0.00 -3.04 -6.15; Cu -5.40 -3.73 2.36; Cu 0.00 1.81 6.98; Cu 0.00 -3.79 6.19; Cu -1.79 -1.43 -6.97; Cu 1.79 -1.43 -6.97; Cu -5.37 -2.24 -4.56; Cu 0.00 2.56 -6.96; Cu -1.79 -2.18 7.00; Cu 1.79 -2.18 7.01; Cu -5.37 -2.95 4.62; Cu 0.00 0.16 -7.72; Cu 3.58 -3.03 -6.15; Cu -3.58 -3.03 -6.15; Cu 0.00 -0.59 7.78; Cu 5.36 2.61 5.38; Cu -3.57 1.81 7.00; Cu 3.57 1.81 7.00; Cu -3.58 -3.78 6.18; Cu 3.58 -3.78 6.19; Cu 5.36 0.21 6.18; Cu 5.36 0.96 -6.15; Cu -3.58 2.57 -6.96; Cu 3.57 2.57 -6.96; Cu 5.36 3.35 -5.34; Cu -3.58 0.16 -7.72; Cu 3.58 0.16 -7.72; Cu -3.57 -0.59 7.77; Cu 3.57 -0.59 7.78; Cu 1.78 3.40 7.78; Cu -1.79 3.40 7.78; Cu -1.79 -3.84 -7.72; Cu 1.79 -3.84 -7.72; Cu -1.79 1.01 8.59; Cu 1.78 1.01 8.59; Cu 0.00 -2.20 -8.56; Cu -5.36 -1.43 -6.97; Cu 1.79 1.80 -8.56; Cu -1.79 1.80 -8.56; Cu -5.36 -2.18 7.00; Cu 0.00 -2.99 8.60; Cu -3.58 -2.20 -8.56; Cu 3.58 -2.20 -8.56; Cu -1.79 -0.63 -9.45; Cu 1.79 -0.63 -9.45; Cu -1.79 -1.40 9.41; Cu 1.79 -1.40 9.41; Cu 0.00 2.60 9.40; Cu -3.58 -2.99 8.59; Cu 3.58 -2.99 8.60; Cu 0.00 3.37 -9.45; Cu 0.00 0.96 -9.99; Cu 5.36 3.40 7.78; Cu -5.36 -3.84 -7.72; Cu 0.00 0.18 10.16; Cu 5.36 1.01 8.59; Cu 5.36 1.80 -8.56; Cu 3.57 2.60 9.40; Cu -3.57 2.60 9.40; Cu 1.79 -3.04 -9.99; Cu -1.79 -3.04 -9.99; Cu -3.58 3.37 -9.45; Cu 3.58 3.37 -9.45; Cu -3.58 0.96 -9.99; Cu 3.58 0.96 -9.99; Cu -3.57 0.18 10.16; Cu 3.57 0.18 10.16; Cu -5.36 -0.63 -9.45; Cu -5.36 -1.40 9.41; Cu 1.79 -3.82 10.16; Cu -1.79 -3.82 10.16; Cu 0.00 -2.19 11.00; Cu 0.00 -1.49 -11.12; Cu -1.79 1.81 11.00; Cu 1.79 1.81 11.00; Cu -1.79 2.50 -11.12; Cu 1.79 2.50 -11.12; Cu -5.36 -3.04 -9.99; Cu -3.58 -2.19 11.00; Cu 3.58 -2.19 11.00; Cu 3.58 -1.49 -11.12; Cu -3.58 -1.49 -11.12; Cu -1.79 -0.63 11.89; Cu 1.79 -0.63 11.89; Cu -5.36 -3.82 10.16; Cu 0.00 0.96 -12.25; Cu 0.00 3.37 11.89; Cu 5.36 1.81 11.00; Cu 5.36 2.50 -11.12; Cu 1.79 -3.04 -12.25; Cu -1.79 -3.04 -12.25; Cu -3.58 0.96 -12.25; Cu 3.58 0.96 -12.25; Cu -3.58 3.37 11.89; Cu 3.58 3.37 11.89; Cu -5.36 -0.63 11.89; Cu -5.36 -3.04 -12.25"}, "run_times": ["relaxations with the learned potential PET-MAD, which propose the guest's sites, 3 runs (108 to 180 atoms): 177 to 624 s each on 16 vCPUs (AMD EPYC).", "r²SCAN relaxation, 5 runs (108 to 180 atoms): 95 to 243 s each on 8 vCPUs (AMD EPYC).", "r²SCAN single point, with a search for lower electronic states, in the DFT code (108 atoms): 354 s on 16 vCPUs (AMD EPYC).", "r²SCAN single point, with a search for lower electronic states, in the DFT code, 9 runs (108 to 181 atoms): 32 to 97 s each on one H200.", "PBEsol stresses of the perfect crystal, for its lattice, in the DFT code (1 atoms): 4 s on 16 vCPUs (AMD EPYC).", "PBEsol single point, with a search for lower electronic states, in the DFT code, 2 runs (108 atoms): 319 to 472 s each on 8 vCPUs (AMD EPYC).", "RPBE stresses of the perfect crystal, for its lattice, in the DFT code (1 atoms): 5 s on 16 vCPUs (AMD EPYC).", "RPBE single point, with a search for lower electronic states, in the DFT code, 2 runs (108 atoms): 466 to 474 s each on 8 vCPUs (AMD EPYC).", "r²SCAN relaxation, 2 runs (180 to 181 atoms): 14 to 16 s each on one H100.", "r²SCAN relaxation, 12 runs (180 to 181 atoms): 10 to 21 s each on one H200.", "r²SCAN single point, with a search for lower electronic states, in the DFT code, 3 runs (180 to 181 atoms): 62 to 94 s each on one H100.", "PBEsol single point, with a search for lower electronic states, in the DFT code, 3 runs (180 atoms): 26 to 37 s each on one H200.", "RPBE single point, with a search for lower electronic states, in the DFT code, 3 runs (180 to 181 atoms): 33 to 43 s each on one H200.", "RPBE single point, with a search for lower electronic states, in the DFT code (180 atoms): 31 s on one H100.", "PBEsol single point, with a search for lower electronic states, in the DFT code (181 atoms): 39 s on one H100.", "PBEsol single point, with a search for lower electronic states, in the DFT code (180 atoms): 823 s on 16 vCPUs (AMD EPYC).", "RPBE single point, with a search for lower electronic states, in the DFT code (180 atoms): 585 s on 16 vCPUs (AMD EPYC)."]}